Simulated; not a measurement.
{"series": "Adsorption of F2 on wurtzite ZnO(10-10)", "what_changes": "how the surface is ended", "about": "These values are gathered from the members' own records, and the series may have further members that aren't given here. A pair of members is compared in the methods that have both. The methods disagree on it if two put it in opposite orders, each by more than any stated margin, and it's otherwise too close to tell if one is within that margin. Signs are counted likewise. A percentage is null where the mean size is within the margin. Agreement between methods doesn't show that they're right.", "quantities": [{"quantity": "adsorption energy, in eV", "methods_and_checks": ["Plane-wave PAW DFT, with one adsorbate in a periodic slab's cell. A learned potential proposed the poses, r²SCAN+rVV10 relaxed the best, and the other functionals took its lowest structure, which they relaxed again on metals and left as it was elsewhere, so another form may be lower in them. Each value is for the lowest structure found in which the adsorbate stays whole, counted from the clean slab and the free adsorbate, and is negative for binding. A member that reacted in every start, or in effect in its lowest structure, is missing. Reactions weren't searched for and no barrier was calculated, so a member with no remark on a lower product may be only metastable too. Members can also differ in their cell, as each one's coverage shows, and unlike surfaces in their slab's thickness and in how fully they're ended."], "members": [{"member": "fluorinated wurtzite ZnO(10-10), with 11.9 F per nm²", "note": "0.7 per nm²; no bond to the surface; counted from a metastable form of the clean slab; the search also met a lower product of a reaction, at -3.61 eV in r²SCAN+rVV10; its class is unchecked against measurements", "r²SCAN+rVV10": -0.29, "rev-vdW-DF2": -0.15, "RPBE-D3": -0.05, "HSE06-D3": -0.06, "ωB97M-V": -0.16}, {"member": "hydroxylated wurtzite ZnO(10-10), with 3.0 terminal OH, 3.0 bridging OH and 3.0 H₂O per nm²", "note": "0.7 per nm²; hydrogen-bonded; the search also met a lower product of a reaction, at -2.27 eV in r²SCAN+rVV10; its class is unchecked against measurements", "r²SCAN+rVV10": -0.24, "rev-vdW-DF2": -0.32, "RPBE-D3": -0.25, "HSE06-D3": 0.07, "ωB97M-V": 0.19}], "agreement": {"margin": 0.05, "all methods": {"on_each_member's_sign": {"agree": 0, "disagree": 1, "too_close_to_tell": 1}, "on_each_pair's_order": {"agree": 0, "disagree": 1}}, "rev-vdW-DF2 against r²SCAN+rVV10": {"on_each_member's_sign": {"agree": 2, "disagree": 0}, "on_each_pair's_order": {"agree": 0, "disagree": 0, "too_close_to_tell": 1}, "mean_difference": 0.03, "mean_absolute_difference_as_percent_of_the_mean_size": 41.5, "mean_absolute_difference_in_changes_between_members_as_percent_of_their_mean_size": null}, "RPBE-D3 against r²SCAN+rVV10": {"on_each_member's_sign": {"agree": 1, "disagree": 0, "too_close_to_tell": 1}, "on_each_pair's_order": {"agree": 0, "disagree": 0, "too_close_to_tell": 1}, "mean_difference": 0.115, "mean_absolute_difference_as_percent_of_the_mean_size": 47.2, "mean_absolute_difference_in_changes_between_members_as_percent_of_their_mean_size": null}, "HSE06-D3 against r²SCAN+rVV10": {"on_each_member's_sign": {"agree": 1, "disagree": 1}, "on_each_pair's_order": {"agree": 0, "disagree": 0, "too_close_to_tell": 1}, "mean_difference": 0.27, "mean_absolute_difference_as_percent_of_the_mean_size": 101.9, "mean_absolute_difference_in_changes_between_members_as_percent_of_their_mean_size": null}, "ωB97M-V against r²SCAN+rVV10": {"on_each_member's_sign": {"agree": 1, "disagree": 1}, "on_each_pair's_order": {"agree": 0, "disagree": 0, "too_close_to_tell": 1}, "mean_difference": 0.28, "mean_absolute_difference_as_percent_of_the_mean_size": 105.7, "mean_absolute_difference_in_changes_between_members_as_percent_of_their_mean_size": null}}}]}